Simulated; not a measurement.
{"material": "Pa-3 SrN₂O₆(100) on Fm-3m CaO(100)", "family": "junctions of semiconductors and insulators", "design": {"substrate": "CaO", "film": "SrN2O6", "fit": 1}, "method": "One abrupt interface between two stoichiometric slabs in vacuum, at 0 K, with the film strained to the substrate. Indices are on the axes of each space group's standard setting. Each crystal was relaxed beforehand in r²SCAN+rVV10 in VASP. The learned potential PET-MAD ranked its faces and endings, and with D3 chose the arrangement, and but for magnetic metals and some other magnets set the film's thinning and inner displacements and each slab's far face, which DFT holds as they are. r²SCAN+rVV10 in our DFT code (PAW, 480 eV, dipole correction) relaxed up to 6 Å on each side of the interface, and the same atoms of each slab alone, for up to three pairs of endings. The values are those of the pair with the highest work of separation less the cost of its two cuts, which is the potential's less what the bare slabs gain in DFT. Band edges are those of the unstrained bulk crystals in HSE06, plus any spin–orbit shift from r²SCAN in VASP, lined up by the atoms' potentials in each slab's middle, and followed to the interface along any field there.", "check_against_measurements": {"summary": "The valence offsets were compared with published measurements on 103 pairs, whatever face was measured, and the conduction offsets on 40, many of them derived from measured gaps. They were 0.91 and 0.93 eV off (root mean square). Half of the valence offsets were within 0.38 eV, but 19 missed by over 1 eV, and the worst by 3.9 eV. Sorted afterwards, those with a face that is said to be made neutral by a partly filled plane, or with a warning of a field, did no better than predicting no change, and those with a gap of over 6 eV were about 1.2 eV off. The work and the dipole are unchecked. About a fifth of the library was added after this comparison: most of its magnets, ordered alloys and semimetals, every crystal of over 24 atoms, and those with Pr, Nd or a noble gas.", "properties": {"valence offset": {"bar": "missed, with a mean error in a change of 0.92 eV, against a bar of 0.35 and 1.76 for predicting no change", "least_change_taken_as_resolved": "0.95 eV"}, "conduction offset": {"bar": "missed, with a mean error in a change of 0.70 eV, against a bar of 0.35 and 1.42 for predicting no change", "least_change_taken_as_resolved": "0.95 eV"}}}, "known_limit": "Our DFT code often warns that a k-mesh, which is shifted off Γ, lacks the crystal's symmetry. For 107 bulk crystals with that warning, the HSE06 gaps were within 0.1 eV of VASP's. Its effect on the slabs is untested.", "warnings": ["Only those faces of SrN₂O₆ that have small cells were tried, so it may have one of lower energy.", "Nothing tests how far the two crystals would react in time, or whether this interface could be grown. Other faces, endings or oxygen contents can give very different values."], "substrate": {"formula": "CaO", "space_group": "Fm-3m", "lattice_lengths_A": [4.793, 4.793, 4.793], "face": "(100)", "cells_in_the_ending": 1, "outer_planes_before_relaxing": "CaO, CaO at 2.4 Å", "on_the_relaxed_bare_face": "each element's outermost atom lies at a depth of 0.0 Å for Ca and 0.0 Å for O", "hse06_gap_eV": 5.31, "r2scan_rvv10_gap_without_spin_orbit_coupling_eV": 4.16, "spin_orbit_coupling_included": false, "bare_ionisation_energy_eV": 5.2, "bare_electron_affinity_eV": -0.12}, "film": {"formula": "SrN2O6", "space_group": "Pa-3", "lattice_lengths_A": [7.684, 7.684, 7.684], "face": "(100)", "cells_in_the_ending": 1, "outer_planes_before_relaxing": "O₄, N₂ at 0.5 Å, Sr₂O₂ at 1.7 Å, O₂ at 1.9 Å", "on_the_relaxed_bare_face": "each element's outermost atom lies at a depth of 0.0 Å for O, 0.6 Å for N and 1.9 Å for Sr", "note": "The lattice lengths are the unstrained crystal's, and the bare levels the strained film's.", "hse06_gap_eV": 5.78, "r2scan_rvv10_gap_without_spin_orbit_coupling_eV": 4.31, "spin_orbit_coupling_included": true, "bare_ionisation_energy_eV": 9.65, "bare_electron_affinity_eV": 3.87}, "fit": "1 cell of SrN₂O₆(100) on 5 of CaO(100), with [001] along [01-3], in 57.4 Å² and 170 atoms; the film is strained by −1.4% and −1.4% in the plane and +2.2% along its normal", "values": {"valence_offset_eV": -3.97, "conduction_offset_eV": -3.5, "work_of_separation_J_per_m2": 0.33, "shortest_distance_across_A": 2.45, "interface_dipole_eV": 0.48, "alignment": "staggered (type II), with the lower conduction edge in SrN₂O₆ and the higher valence edge in CaO"}, "standard_errors": {}, "definitions": {"valence_offset_eV": "The film's valence edge less the substrate's.", "conduction_offset_eV": "The film's conduction edge less the substrate's.", "work_of_separation_J_per_m2": "The energy to part the interface into two relaxed slabs, with the film still strained.", "shortest_distance_across_A": "The shortest distance between an atom of the substrate and one of the film.", "interface_dipole_eV": "How far joining raises the film's levels against the substrate's, from where a common vacuum level puts them."}, "search": ["the learned potential PET-MAD, with D3's dispersion, relaxed 32 placings, and has a work of separation of 0.58 J/m² for this one", "CaO ends, before relaxing and in one cell of its face, in CaO, CaO at 2.4 Å", "SrN₂O₆ ends, before relaxing and in one cell of its face, in O₄, N₂ at 0.5 Å, Sr₂O₂ at 1.7 Å, O₂ at 1.9 Å"], "other_endings": [], "bonding": "shortest distance across 2.45 Å (O–Ca, the film's atom first); contacts within 1.17 times their covalent radii and 0.7 Å of both atoms' shortest: O–Ca 5.2 per nm² at 2.45–2.77 Å", "structure": {"cell_A": [[3.389, 6.778, 0.0], [-6.778, 3.389, 0.0], [0.0, 0.0, 53.76]], "symbols": "Ca O Ca O Ca O Ca O Ca O Ca O Ca O Ca O Ca O Ca O Ca O Ca O Ca O Ca O Ca O Ca O Ca O Ca O Ca O Ca O Ca O Ca O Ca O Ca O Ca O Ca O Ca O Ca O Ca O Ca O Ca O Ca O Ca O Ca O Ca O Ca O Ca O Ca O Ca O Ca O O O O O N N O O Sr Sr O O N N O O O O O O O O N N O O Sr Sr O O N N O O O O O O O O N N O O Sr Sr O O N N O O O O O O O O N N O O Sr Sr O O N N O O O O O O O O N N O O Sr Sr O O N N O O O O", "substrate_atoms": 80, "positions_from_the_learned_potential_A": [[-1.69, 5.08, 7.43], [-3.39, 3.39, 7.46], [-3.39, 3.39, 9.8], [-1.7, 5.08, 9.81], [-1.69, 5.08, 12.19], [-3.39, 3.39, 12.19], [-3.39, 3.39, 14.58], [-1.69, 5.08, 14.58], [-1.69, 5.08, 16.98], [-3.39, 3.39, 16.98], [-3.39, 3.39, 19.38], [-1.69, 5.08, 19.38], [-1.69, 5.08, 21.8], [-3.39, 3.39, 21.74], [-3.38, 3.39, 24.15], [-1.69, 5.09, 24.11], [-1.69, 8.47, 7.43], [-3.39, 6.78, 7.46], [-3.39, 6.78, 9.8], [-1.7, 8.47, 9.81], [-1.69, 8.47, 12.19], [-3.39, 6.78, 12.19], [-3.39, 6.78, 14.58], [-1.69, 8.47, 14.58], [-1.69, 8.47, 16.98], [-3.39, 6.78, 16.98], [-3.39, 6.78, 19.38], [-1.69, 8.47, 19.38], [-1.7, 8.47, 21.8], [-3.38, 6.78, 21.74], [-3.41, 6.78, 24.21], [-1.68, 8.47, 24.12], [-5.08, 5.08, 7.43], [-3.39, 10.16, 7.46], [-3.39, 10.17, 9.8], [-5.08, 5.08, 9.81], [-5.08, 5.08, 12.19], [-6.78, 3.39, 12.19], [-6.78, 3.39, 14.58], [-5.08, 5.08, 14.58], [-5.08, 5.08, 16.98], [-6.78, 3.39, 16.98], [3.39, 6.78, 19.38], [-5.08, 5.08, 19.38], [-5.08, 5.09, 21.78], [-6.77, 3.39, 21.73], [3.37, 6.78, 24.18], [-5.08, 5.06, 24.06], [1.7, 5.08, 7.43], [-0.0, 3.39, 7.46], [0.0, 3.39, 9.8], [1.69, 5.08, 9.81], [1.69, 5.08, 12.19], [0.0, 3.39, 12.19], [0.0, 3.39, 14.58], [1.69, 5.08, 14.58], [1.69, 5.08, 16.98], [0.0, 3.39, 16.98], [0.0, 3.39, 19.38], [1.69, 5.08, 19.38], [1.7, 5.08, 21.77], [0.0, 3.39, 21.73], [0.02, 3.39, 24.18], [1.69, 5.1, 24.01], [-1.69, 1.69, 7.43], [-0.0, 6.78, 7.46], [0.0, 6.78, 9.8], [-1.7, 1.69, 9.81], [-1.69, 1.69, 12.19], [0.0, 6.78, 12.19], [0.0, 6.78, 14.58], [-1.69, 1.69, 14.58], [-1.69, 1.69, 16.98], [0.0, 6.78, 16.98], [0.0, 6.78, 19.38], [-1.69, 1.69, 19.38], [-1.69, 1.69, 21.77], [-0.01, 6.78, 21.74], [0.02, 6.78, 24.15], [-1.7, 1.71, 24.02], [-2.7, 4.07, 46.33], [-1.22, 7.59, 46.29], [-4.84, 3.77, 46.08], [-0.2, 5.69, 46.04], [-1.02, 6.54, 45.68], [-3.67, 3.63, 45.7], [-1.69, 6.32, 44.6], [-3.45, 3.01, 44.6], [-2.53, 8.85, 44.35], [-0.94, 3.81, 44.34], [-0.52, 1.05, 44.35], [1.8, 4.11, 44.34], [-1.07, 0.89, 43.23], [-4.77, 6.96, 43.22], [-3.67, 7.1, 42.65], [-1.62, 1.85, 42.66], [1.1, 2.91, 42.68], [2.33, 6.55, 42.68], [-1.01, 8.24, 42.25], [-2.31, 4.67, 42.19], [-0.27, 5.37, 42.17], [-5.06, 3.52, 42.16], [-1.41, 5.35, 41.66], [-4.4, 2.57, 41.68], [-1.64, 6.01, 40.63], [-3.73, 2.73, 40.63], [-4.28, 5.46, 40.45], [0.8, 7.15, 40.45], [-0.14, 1.52, 40.27], [1.95, 4.79, 40.26], [-0.36, 2.19, 39.22], [-4.14, 8.3, 39.21], [-1.51, 2.21, 38.73], [-3.55, 7.31, 38.72], [2.74, 6.04, 38.66], [0.58, 2.82, 38.67], [-2.81, 4.51, 38.3], [-0.65, 7.74, 38.3], [-4.9, 3.9, 38.24], [-0.15, 5.62, 38.24], [-0.73, 6.61, 37.74], [-3.74, 3.88, 37.75], [-1.43, 6.48, 36.7], [-3.52, 3.21, 36.7], [-2.58, 8.84, 36.52], [-0.89, 3.76, 36.52], [-0.33, 1.04, 36.33], [1.75, 4.3, 36.35], [-1.02, 0.92, 35.29], [-4.81, 7.02, 35.3], [-3.65, 7.0, 34.8], [-1.61, 1.91, 34.8], [1.04, 3.0, 34.75], [2.26, 6.57, 34.73], [-1.13, 8.26, 34.37], [-2.36, 4.72, 34.38], [-0.27, 5.32, 34.32], [-5.01, 3.61, 34.31], [-1.42, 5.35, 33.83], [-4.43, 2.61, 33.82], [-1.64, 6.01, 32.78], [-3.73, 2.73, 32.78], [-4.28, 5.46, 32.59], [0.8, 7.15, 32.59], [-0.11, 1.47, 32.35], [2.01, 4.78, 32.31], [-0.36, 2.14, 31.33], [-4.16, 8.33, 31.23], [-1.5, 2.11, 30.82], [-3.51, 7.38, 30.74], [2.58, 6.04, 30.64], [0.53, 2.86, 30.82], [-2.95, 4.6, 30.31], [-0.7, 7.78, 30.19], [-4.94, 3.76, 30.32], [-0.19, 5.69, 30.31], [-0.71, 6.64, 29.7], [-3.85, 3.94, 29.75], [-1.27, 6.44, 28.58], [-3.63, 3.44, 28.61], [-2.62, 8.8, 28.64], [-0.93, 3.71, 28.82], [0.04, 1.24, 28.34], [1.63, 4.49, 28.35], [-0.76, 1.0, 27.38], [1.72, 3.96, 27.21], [-3.94, 7.19, 26.7], [-1.7, 1.77, 27.15], [0.66, 3.61, 26.64], [2.82, 6.74, 26.7]], "relaxed_positions_A": [[-1.69, 5.08, 7.43], [-3.39, 3.39, 7.46], [-3.39, 3.39, 9.8], [-1.7, 5.08, 9.81], [-1.69, 5.08, 12.19], [-3.39, 3.39, 12.19], [-3.39, 3.39, 14.58], [-1.69, 5.08, 14.58], [-1.69, 5.08, 16.98], [-3.39, 3.39, 16.98], [-3.39, 3.39, 19.38], [-1.69, 5.08, 19.38], [-1.69, 5.09, 21.78], [-3.38, 3.38, 21.78], [-3.38, 3.38, 24.14], [-1.68, 5.07, 24.2], [-1.69, 8.47, 7.43], [-3.39, 6.78, 7.46], [-3.39, 6.78, 9.8], [-1.7, 8.47, 9.81], [-1.69, 8.47, 12.19], [-3.39, 6.78, 12.19], [-3.39, 6.78, 14.58], [-1.69, 8.47, 14.58], [-1.69, 8.47, 16.98], [-3.39, 6.78, 16.98], [-3.39, 6.78, 19.38], [-1.69, 8.47, 19.38], [-1.69, 8.46, 21.79], [-3.37, 6.77, 21.78], [-3.4, 6.77, 24.17], [-1.7, 8.48, 24.2], [-5.08, 5.08, 7.43], [-3.39, 10.16, 7.46], [-3.39, 10.17, 9.8], [-5.08, 5.08, 9.81], [-5.08, 5.08, 12.19], [-6.78, 3.39, 12.19], [-6.78, 3.39, 14.58], [-5.08, 5.08, 14.58], [-5.08, 5.08, 16.98], [-6.78, 3.39, 16.98], [3.39, 6.78, 19.38], [-5.08, 5.08, 19.38], [-5.07, 5.08, 21.76], [-6.77, 3.38, 21.76], [3.37, 6.78, 24.1], [-5.07, 5.04, 24.07], [1.7, 5.08, 7.43], [-0.0, 3.39, 7.46], [0.0, 3.39, 9.8], [1.69, 5.08, 9.81], [1.69, 5.08, 12.19], [0.0, 3.39, 12.19], [0.0, 3.39, 14.58], [1.69, 5.08, 14.58], [1.69, 5.08, 16.98], [0.0, 3.39, 16.98], [0.0, 3.39, 19.38], [1.69, 5.08, 19.38], [1.7, 5.08, 21.75], [0.0, 3.39, 21.75], [0.03, 3.37, 24.08], [1.7, 5.09, 24.03], [-1.69, 1.69, 7.43], [-0.0, 6.78, 7.46], [0.0, 6.78, 9.8], [-1.7, 1.69, 9.81], [-1.69, 1.69, 12.19], [0.0, 6.78, 12.19], [0.0, 6.78, 14.58], [-1.69, 1.69, 14.58], [-1.69, 1.69, 16.98], [0.0, 6.78, 16.98], [0.0, 6.78, 19.38], [-1.69, 1.69, 19.38], [-1.7, 1.69, 21.75], [-0.01, 6.78, 21.79], [0.04, 6.77, 24.18], [-1.68, 1.71, 24.06], [-2.93, 4.36, 45.78], [-1.45, 7.88, 45.74], [-5.07, 4.05, 45.53], [-0.42, 5.98, 45.49], [-1.24, 6.83, 45.12], [-3.9, 3.92, 45.15], [-1.91, 6.61, 44.05], [-3.68, 3.3, 44.04], [-2.75, 9.14, 43.8], [-1.16, 4.1, 43.79], [-0.75, 1.34, 43.8], [1.58, 4.4, 43.79], [-1.3, 1.18, 42.68], [-4.99, 7.25, 42.67], [-3.9, 7.39, 42.1], [-1.85, 2.14, 42.11], [0.88, 3.2, 42.12], [2.11, 6.84, 42.13], [-1.23, 8.52, 41.7], [-2.54, 4.95, 41.63], [-0.49, 5.66, 41.62], [-5.28, 3.81, 41.61], [-1.63, 5.64, 41.11], [-4.62, 2.86, 41.13], [-1.87, 6.3, 40.08], [-3.96, 3.02, 40.08], [-4.5, 5.75, 39.89], [0.58, 7.44, 39.89], [-0.36, 1.81, 39.71], [1.73, 5.08, 39.71], [-0.58, 2.48, 38.67], [-4.36, 8.59, 38.66], [-1.74, 2.5, 38.17], [-3.77, 7.6, 38.17], [2.52, 6.33, 38.1], [0.35, 3.1, 38.11], [-3.03, 4.8, 37.75], [-0.87, 8.03, 37.75], [-5.12, 4.19, 37.69], [-0.37, 5.9, 37.69], [-0.96, 6.9, 37.19], [-3.97, 4.16, 37.2], [-1.65, 6.77, 36.15], [-3.74, 3.5, 36.15], [-2.8, 9.13, 35.96], [-1.11, 4.05, 35.97], [-0.56, 1.33, 35.78], [1.53, 4.59, 35.79], [-1.25, 1.2, 34.73], [-5.03, 7.31, 34.75], [-3.88, 7.29, 34.25], [-1.83, 2.2, 34.24], [0.82, 3.28, 34.2], [2.04, 6.86, 34.17], [-1.36, 8.55, 33.82], [-2.58, 5.01, 33.82], [-0.49, 5.61, 33.77], [-5.24, 3.89, 33.76], [-1.65, 5.64, 33.28], [-4.65, 2.9, 33.26], [-1.87, 6.3, 32.22], [-3.96, 3.02, 32.22], [-4.5, 5.75, 32.04], [0.58, 7.44, 32.04], [-0.33, 1.8, 31.86], [1.77, 5.06, 31.85], [-0.59, 2.48, 30.84], [-4.33, 8.63, 30.81], [-1.74, 2.46, 30.35], [-3.62, 7.7, 30.36], [2.41, 6.35, 30.22], [0.3, 3.17, 30.31], [-3.18, 4.95, 29.83], [-0.87, 8.08, 29.76], [-5.17, 4.09, 29.87], [-0.38, 5.97, 29.87], [-0.9, 6.93, 29.26], [-4.09, 4.29, 29.28], [-1.47, 6.74, 28.16], [-3.91, 3.83, 28.13], [-2.81, 9.08, 28.11], [-1.19, 4.03, 28.21], [-0.33, 1.42, 27.91], [1.45, 4.62, 28.14], [-1.31, 1.13, 27.16], [1.63, 4.0, 27.05], [-3.98, 7.24, 26.62], [-2.26, 1.93, 27.06], [0.63, 3.58, 26.44], [2.09, 6.82, 26.55]], "largest_force_eV_per_A": 0.209}, "run_times": ["structure search with the learned potential PET-MAD and D3 (170 atoms): 637 s on 16 vCPUs (AMD EPYC).", "r²SCAN+rVV10 potentials and edges of a bulk crystal in our DFT code, 2 runs (2 to 36 atoms): 4 to 6 s each on 16 vCPUs (AMD EPYC).", "HSE06 band edges of a bulk crystal in our DFT code (2 atoms): 9 s on 16 vCPUs (AMD EPYC).", "HSE06 band edges of a bulk crystal in our DFT code (36 atoms): 16 s on 60 vCPUs (AMD EPYC).", "r²SCAN+rVV10 relaxation of a slab in our DFT code, 4 runs (80 to 170 atoms): 39 to 2,072 s each on 16 vCPUs (AMD EPYC, Intel Xeon).", "r²SCAN+rVV10 single point of a slab in our DFT code, 3 runs (80 to 170 atoms): 41 to 825 s each on 16 vCPUs (AMD EPYC, Intel Xeon)."]}